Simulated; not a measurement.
{"property": "local vibrational modes of a defect", "host": "silicon", "formula": "Si", "defect": "Ge on a site of Si paired with an interstitial F", "symbol": "Ge_Si–F_i", "charge": "-1", "space_group_of_the_host": "Fd-3m", "series": ["Local modes of an interstitial F paired with another defect, in silicon", "Local modes of Ge_Si–F_i in silicon, by charge", "Local modes of Ge_Si–F_i(-1) across hosts"], "method": "Every value is calculated by DFT, and not measured, in the plane-wave PAW program VASP 6.6.1, and is in the meta-GGA r²SCAN unless it's under another method's name. The cell has 216 sites, on the lattice of r²SCAN in our DFT code, with one mean-value k-point, a cutoff of 500 eV and the PAW files F_GW_new, Ge_d and Si. Its charge has a uniform background, and its forces no correction for that. Each run began with a rough one in PBEsol, from neutral atoms, whose mismatch in charge can set off a BRMIX warning there. The form and spin that it starts from were the lowest at this charge in HSE06, in a search of many sites, shapes and spins in our DFT code, on an earlier build, in which this charge is stable for some Fermi levels. That leaves out states whose carrier spreads into the host's bands. Such a search misses a lower form in about 4% of cases. r²SCAN relaxed that start, and moved the light atom (F#1) by ±0.02 Å along three axes. The other force constants began as the perfect supercell's in r²SCAN, with guessed springs for new bonds. Those that a local mode needs were then calculated, by further moves along it, until at least 95% of it lay along calculated moves. That analysis is by our own code. To compare methods, the GGAs PBEsol and RPBE were each set to relax the defect in that cell, and to move one light atom there along its stiffest axis. All keep that one lattice. Each method's own would change its values. There is no dispersion term, spin–orbit coupling, temperature or zero-point expansion of the lattice.", "lab_check": "For modes of heavier atoms, r²SCAN passed a check against 45 measured lines in semiconductors, with none in an oxide. It found no mode for one. Its harmonic values of the rest were 2.0% off on average and 9% at worst, and its changes between defects in one host were 8% off, with the right sign in 269 of the 270 that were over 3%. HSE06 was about 2% off, and PBEsol and RPBE 3 to 4% too low. Over both H and heavier atoms, 45 isotope shifts were 4.6% off. Most of the measured lines were read in abstracts, reviews and tables, and no mode in a gap of the host's bands was among them.", "known_error": "In four defects in silicon, a 2×2×2 k-mesh changed the local modes in this cell by at most 1.3%. But it changed the two of H beside Pt by 6% and 25%, and H beside Ag didn't converge on it, so a defect with a deep level and a soft bond can be much further off. Harder PAW files at 950 eV changed 115 defects' modes by 0.5% on average and 7% at most. Moving every atom changed three defects' by at most 0.2%. A mode near a band's edge can count as local in one cell and not in another, and one can be missed if it's weakly localised, above all in a gap, or if it lies mostly on a displaced neighbour. Under 1,000 cm⁻¹ HSE06's values, which come from its forces, are now and then rough. ", "definitions": "A local mode here lies outside the perfect crystal's phonon bands (over 1% above their top, or in a gap and 2.5% clear of them), and has at least 30% of its kinetic energy on the light atoms and their neighbours. The defect's other atoms may have modes of their own, which are given apart, and only where they were calculated and lie over 2% above the bands. The point group is that of the atoms within about 3 Å of the defect, to 0.05 Å. Modes that it makes degenerate are given as one, at their mean, since the cell's shape and its k-points can split them, and can lower the point group too. Wavenumbers are harmonic unless they're called anharmonic, and are for each element's commonest isotope. Whether a mode shows in infrared absorption or Raman scattering isn't calculated. A light atom's force constants and own wavenumbers are with every other atom held, along its three principal axes, and aren't lines of a spectrum. Its quartiles are those of the wavenumbers among which its kinetic energy along that axis is shared once all atoms move. Inside the host's bands these are rough, since they rest mostly on the perfect crystal's force constants, and are no sharp lines. A small v is a vacancy.", "notes": ["In a cell of 64 sites with one k-point the highest compared wavenumber moved by +7%, so the methods aren't compared there, and HSE06 wasn't run.", "Its values may then still depend on the cell's size and the k-points."], "structure_in_r²SCAN": {"shape": "One F lies between the sites, with 1 Si at 1.88 Å. One Ge lies on a 4-fold site of Si, with 4 Si at 2.40 to 2.49 Å. Those two atoms are 4.36 Å apart.", "point_group": "C3v", "atoms_Å": {"F#1": "0.000 0.000 0.000", "Si#2": "1.082 1.085 -1.081", "Ge#3": "2.517 2.520 -2.515"}, "largest_force_left_eV/Å": 0.009}, "electrons_in_r²SCAN": {"net_spin_μB": 0, "least_gap_within_one_spin_at_the_k_point_eV": 1.1, "energies_of_other_net_spins_above_it_unrelaxed_eV": {"2 μB": 1.09}}, "top_of_the_host's_phonon_bands_in_r²SCAN": "519 cm⁻¹, from the force constants of a perfect cell of 216 sites.", "local_modes": "In r²SCAN none was found about F#1, whose motion is shared among the host's own modes, or only weakly localised.", "light_atoms_in_r²SCAN": [{"atom": "F#1", "neighbours_Å": {"Si#2": 1.875}, "principal_axes": [{"axis": "-0.57 -0.57 0.59", "force_constant_eV/Å²": 5.68, "own_wavenumber_cm⁻¹": 285, "quartiles_cm⁻¹": [270, 270, 310]}, {"axis": "-0.72 0.00 -0.70", "force_constant_eV/Å²": 4.02, "own_wavenumber_cm⁻¹": 240, "quartiles_cm⁻¹": [190, 260, 260]}, {"axis": "-0.39 0.82 0.41", "force_constant_eV/Å²": 3.97, "own_wavenumber_cm⁻¹": 238, "quartiles_cm⁻¹": [190, 260, 260]}]}], "own_wavenumber_of_F#1_along_its_stiffest_axis": {"by_method_cm⁻¹": {"r²SCAN": 285, "PBEsol": 254, "RPBE": 228}, "methods'_range_as_%_of_their_mean": 22.3}, "bonds_by_method_Å": {"F#1–Si#2": {"r²SCAN": 1.875, "PBEsol": 1.922, "RPBE": 1.98}}, "host_crystal": {"primitive_cell_Å": ["0.0000 2.7221 -2.7221", "-2.7221 -2.7221 0.0000", "0.0000 2.7221 2.7221"], "supercell_matrices": {"216 sites": [[-3, -6, -3], [-3, 0, 3], [-3, 0, -3]]}}, "run_times": ["r²SCAN relaxation, force constants and local modes, in VASP, in the main cell (217 atoms): 2,468 s on 32 vCPUs (AMD EPYC).", "r²SCAN relaxation and displacements, in VASP, in the small cell (65 atoms): 439 s on 16 vCPUs (AMD EPYC).", "PBEsol relaxation and displacements, in VASP, in the main cell (217 atoms): 670 s on 32 vCPUs (Intel Xeon).", "RPBE relaxation and displacements, in VASP, in the main cell (217 atoms): 1,887 s on 32 vCPUs (AMD EPYC).", "r²SCAN single point at another spin, in VASP, in the main cell (217 atoms): 757 s on 32 vCPUs (AMD EPYC)."]}